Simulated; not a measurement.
{"property": "how strain changes a point defect's energies", "host": "crystalline InGaZnO4 with Ga and Zn ordered", "formula": "InGaZnO4", "defect": "Al on a site of Zn paired with a vacancy of Zn", "symbol": "Al_Zn–v_Zn", "method": "Plane-wave PAW DFT, in a supercell of 168 sites with one k-point away from Γ, Gaussian smearing of 0.01 eV and no symmetry, at 0 K and without vibrations, dispersion or spin–orbit coupling. Each charge starts from its own lowest site, structure and spin, which a search of many sites, rebonded shapes and random moves had found in r²SCAN and HSE06, without strain and with an older build. HSE06 relaxed the atoms to 0.005 eV/Å without strain, and to 0.01 at each strain of the series. DD-r²SCAN and r²SCAN each moved the atoms again, without strain. Each method has its own lattice and elastic constants, and its cutoff's middle is 510 eV in HSE06, 570 eV in DD-r²SCAN and 570 eV in r²SCAN. DD-r²SCAN is a dielectric-dependent global hybrid on r²SCAN, whose 24.7% of exact exchange is the inverse of r²SCAN's optical permittivity. Each relaxed cell was searched for lower electronic states. A strained one starts from the unstrained structure and magnetic order, so another form may come lower under strain. Dipoles come from the stress less the perfect supercell's, averaged over the defect's own symmetry. Charged formation energies have Kumagai and Oba's correction, with r²SCAN's static permittivity and its slope in the strain. Their dipoles take the band edge's own slope, in place of the program's estimated offset.", "known_error": "Against measurements, and as a share of their mean size, HSE06 missed the volumes of 12 dopants in Si, Ge, GaAs and diamond by 20% on average, the pressure shifts of 16 levels in Si, Ge, GaAs and InP by 19%, and the traceless dipoles of 6 defects in Si and diamond by 26%, with every clear sign right. Most of those levels' shifts are largely the band's own. No other host was checked, and so no oxide or nitride.", "definitions": "Strain and stress are positive in tension. The conventional cell's a lies along x and its b in the plane of x and y, and tensors are listed as xx, yy, zz, yz, xz and xy. The elastic dipole is minus the formation energy's slope in the strain, with the atoms' chemical potentials fixed. The relaxation volume is that energy's slope in the pressure, where 1 Å³ is 6.24 meV/GPa. It's the crystal's change of volume at a fixed number of sites. An atom's listed neighbours are only its nearest, and may leave out bonds that are over about a tenth longer. So these volumes and the series leave out the new site that a vacancy's atom may take elsewhere, which its formation volume and enthalpy would include. A charged defect's values depend on where its electrons go, and have the Fermi level tied to the valence band's top unless they name the conduction band. Where a strain splits either edge, dipoles and slopes take its mean, while the series takes the highest valence state and the lowest conduction one. Under biaxial strain the crystal is a film on the named plane with a free face, and under uniaxial stress a bar along the named direction with free sides, both by linear elasticity. The values hold only for the printed form and its copies under the host's symmetry. Any form on an unlike site or along an unlike bond wasn't strained, though it can lie close in energy and have slopes of the other sign.", "notes": ["By the search it can also take the charge +2, at which it wasn't strained."], "host_crystal": {"space_group": "P2/m", "a_b_c_Å": {"HSE06": [5.751, 3.292, 8.862], "DD-r²SCAN": [5.718, 3.272, 8.774], "r²SCAN": [5.758, 3.296, 8.828]}, "β_in_HSE06_degrees": 103.1, "volume_per_atom_Å3": {"HSE06": 11.67, "DD-r²SCAN": 11.42, "r²SCAN": 11.65}, "bulk_modulus_GPa": {"HSE06": 171, "DD-r²SCAN": 189, "r²SCAN": 176}, "elastic_constants_in_HSE06_GPa": {"C11": 278, "C12": 146, "C13": 133, "C15": 8, "C22": 283, "C23": 132, "C25": -10, "C33": 206, "C35": 2, "C44": 73, "C46": -11, "C55": 71, "C66": 66}, "band_gap_eV": {"HSE06": 3.03, "DD-r²SCAN": 4.2, "r²SCAN": 1.79}, "gap_under_pressure_meV_per_GPa": {"HSE06": 23.1, "DD-r²SCAN": 23.0, "r²SCAN": 19.7}, "dipole_to_add_per_unit_charge_for_the_conduction_band_in_HSE06_eV": [6.1, 8.3, 1.0, 0.0, 0.0, 0.0]}, "states": [{"charge": -1, "net_spin_μB": 0, "structure_in_HSE06": {"point_group_within_0.1_Å": "m", "in_words": "One Al has 5 O at 1.81 to 1.98 Å, and lies on a site of Zn, which in the perfect crystal has 5 neighbours at a mean 2.06 Å. A site of Zn, which in the perfect crystal has 5 neighbours at a mean 2.06 Å, is empty, with 4 O at 2.07 to 2.23 Å and 1 O at 2.50 Å from its middle. The host's other largest moves are O by 0.34 Å.", "nearest_atoms_Å": ["Al -0.95 0.00 -1.26", "O 0.87 0.00 -1.22", "O -1.89 -1.55 -1.22", "O -1.89 1.55 -1.22", "O -0.91 0.00 -3.20", "O -1.20 0.00 0.71", "O 0.86 0.00 3.34", "O 2.02 1.72 0.78", "O 2.01 -1.73 0.78"]}, "Bader_charges_and_volumes_in_HSE06": "Al +2.58 e and 3.5 Å³; the perfect host's Ga +1.99 e and 8.0 Å³; the perfect host's In +1.98 e and 11.6 Å³; the perfect host's O -1.33 e and 13.1 Å³; the perfect host's Zn +1.35 e and 9.8 Å³", "elastic_dipole_eV": {"HSE06": [-6.1, -5.0, -9.4, 0.0, 0.9, 0.0], "DD-r²SCAN": [-6.8, -5.6, -10.0, 0.0, 1.1, 0.0], "r²SCAN": [-7.1, -5.9, -10.2, 0.0, 1.2, 0.0]}, "relaxation_volume_Å3": {"HSE06": -7.1, "DD-r²SCAN": -6.9, "r²SCAN": -7.5}, "relaxation_volume_with_the_Fermi_level_at_the_conduction_band_Å3": {"HSE06": -10.8, "DD-r²SCAN": -10.6, "r²SCAN": -10.7}, "slopes_of_the_formation_energy": {"meV_per_%_of_biaxial_strain": {"(0 0 1)": {"HSE06": -10, "DD-r²SCAN": 1, "r²SCAN": 3}}, "meV_per_%_of_strain_under_uniaxial_stress": {"[1 0 0]": {"HSE06": 5, "DD-r²SCAN": 10, "r²SCAN": 10}}}}], "agreement_of_the_methods": "Each of the defect's volumes and slopes has 3 methods. Of the 4 that aren't close to zero, they differ on the sign of 1 (the biaxial slope for the charge -1 on (0 0 1)), and their range is a median 31% of the largest size.", "series_in_HSE06": {"hydrostatic_pressure": {"volume_change_%": [-1.5, 0.0, 1.5], "pressure_GPa": [2.68, 0.0, -2.45], "band_gap_eV": [3.092, 3.032, 2.974], "charge_-1": {"change_in_formation_energy_meV": [-126, 0, 104], "mean_distance_from_Al_to_its_5_nearest_O_Å": [1.866, 1.876, 1.887], "mean_distance_from_an_empty_site_of_Zn_to_its_neighbours_Å": [2.16, 2.193, 2.226]}}, "biaxial_strain_on_(0 0 1)": {"strain_%": [-2.0, -1.0, 0.0, 1.0, 2.0], "stress_GPa": [-5.47, -2.64, 0.0, 2.47, 4.77], "volume_change_per_unit_strain": 0.71, "band_gap_eV": [3.303, 3.166, 3.032, 2.904, 2.783], "rise_of_the_valence_top_beyond_its_mean_slope_meV": [0, 0, 0, -1, -5], "charge_-1": {"change_in_formation_energy_meV": [-12, 4, 0, -16, -44], "mean_distance_from_Al_to_its_5_nearest_O_Å": [1.871, 1.874, 1.876, 1.879, 1.881], "mean_distance_from_an_empty_site_of_Zn_to_its_neighbours_Å": [2.185, 2.19, 2.193, 2.196, 2.198]}}, "uniaxial_stress_along_[1 0 0]": {"strain_%": [-1.0, 0.0, 1.0], "stress_GPa": [-1.73, 0.0, 1.7], "volume_change_per_unit_strain": 0.24, "band_gap_eV": [3.063, 3.032, 3.002], "charge_-1": {"change_in_formation_energy_meV": [-7, 0, 4], "mean_distance_from_Al_to_its_5_nearest_O_Å": [1.875, 1.876, 1.878], "mean_distance_from_an_empty_site_of_Zn_to_its_neighbours_Å": [2.19, 2.193, 2.196]}}}, "run_times": ["HSE06 relaxation and search for lower states of the perfect supercell, in the DFT code (168 atoms): 39 s on one H100.", "HSE06 relaxation and search for lower states, in the DFT code (167 atoms): 30 s on one H200.", "HSE06 relaxations and searches for lower states under strain of the perfect supercell, in the DFT code, 3 runs (168 atoms): 62 to 110 s each on one H200.", "HSE06 relaxations and searches for lower states under strain, in the DFT code (167 atoms): 197 s on one H200.", "DD-r²SCAN relaxation and search for lower states of the perfect supercell, in the DFT code (168 atoms): 48 s on one H200.", "DD-r²SCAN relaxation and search for lower states, in the DFT code (167 atoms): 43 s on one H200.", "r²SCAN relaxation and search for lower states of the perfect supercell, in the DFT code (168 atoms): 88 s on 16 vCPUs (AMD EPYC).", "r²SCAN relaxation and search for lower states, in the DFT code (167 atoms): 84 s on 16 vCPUs (AMD EPYC)."]}